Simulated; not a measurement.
{"property": "local vibrational modes of a defect", "host": "zinc-blende BAs", "formula": "BAs", "defect": "As on a site of B paired with an interstitial H", "symbol": "As_B–H_i", "charge": "0", "space_group_of_the_host": "F-43m", "series": ["Local modes of an interstitial H paired with another defect, in zinc-blende BAs", "Local modes of As_B–H_i in zinc-blende BAs, by charge", "Local modes of As_B–H_i(0) across hosts"], "method": "Every value is calculated by DFT, and not measured, in the plane-wave PAW program VASP 6.6.1, and is in the meta-GGA r²SCAN unless it's under another method's name. The cell has 64 sites, on the lattice of r²SCAN in our DFT code, with a shifted 2×2×2 k-mesh, a cutoff of 500 eV and the PAW files As_GW, B_GW and H_GW. Each run began with a rough one in PBEsol. The form and spin that it starts from were the lowest at this charge in HSE06, in a search of many sites, shapes and spins in our DFT code, on an earlier build, in which this charge is stable for some Fermi levels. That leaves out states whose carrier spreads into the host's bands. Such a search misses a lower form in about 4% of cases. r²SCAN relaxed that start, and moved the light atom (H#1) by ±0.02 Å along three axes. The other force constants began as the perfect supercell's in r²SCAN, with guessed springs for new bonds. Those that a local mode needs were then calculated, by further moves along it, until at least 95% of it lay along calculated moves. That analysis is by our own code. To compare methods, r²SCAN, the screened hybrid HSE06 and the GGAs PBEsol and RPBE were each set to relax the defect in a cell of 64 sites with one k-point, and to move it there along the highest of those modes, up to three (only the highest of a degenerate set), allowing for a small change in their shape. All keep that one lattice. Each method's own would change its values. A stretch's anharmonic levels solve Schrödinger's equation on r²SCAN's curve along that mode alone. That leaves out its coupling to bends, rotation and the neighbours' own motion, which matters most for H between two atoms or in a strong hydrogen bond. There is no dispersion term, spin–orbit coupling, temperature or zero-point expansion of the lattice.", "lab_check": "For modes of H, r²SCAN passed a check against 43 measured lines, mostly stretches, in Si, Ge, III–V and II–VI compounds and oxides. Taking the anharmonic fundamental where one is given, it was 3.3% off on average and 12% at worst, and its changes between defects in one host were 15% off, with the right sign in all 61 that were over 3%. Ten of those stretches have only a harmonic value, which was 5% too high on average. With the same anharmonic shifts, HSE06 was about 4% off (mostly too high), PBEsol 6% (mostly too low) and RPBE 3%. Over both H and heavier atoms, 45 isotope shifts were 4.6% off. Most of the measured lines were read in abstracts, reviews and tables, and no mode in a gap of the host's bands was among them.", "known_error": "No larger cell was tried in this host. In silicon, a cell of this size with this k-mesh mostly gave wavenumbers up to 3% lower than one of 216 sites, and another structure for H beside Pt or Ag. Harder PAW files at 950 eV changed 115 defects' modes by 0.5% on average and 7% at most. Moving every atom changed three defects' by at most 0.2%. A mode near a band's edge can count as local in one cell and not in another, and one can be missed if it's weakly localised, above all in a gap, or if it lies mostly on a displaced neighbour. Under 1,000 cm⁻¹ HSE06's values, which come from its forces, are now and then rough. ", "definitions": "A local mode here lies outside the perfect crystal's phonon bands (over 1% above their top, or in a gap and 2.5% clear of them), and has at least 30% of its kinetic energy on the light atoms and their neighbours. The defect's other atoms may have modes of their own, which are given apart, and only where they were calculated and lie over 2% above the bands. The point group is that of the atoms within about 3 Å of the defect, to 0.05 Å. Modes that it makes degenerate are given as one, at their mean, since the cell's shape and its k-points can split them, and can lower the point group too. Wavenumbers are harmonic unless they're called anharmonic, and are for each element's commonest isotope. Whether a mode shows in infrared absorption or Raman scattering isn't calculated. A light atom's force constants and own wavenumbers are with every other atom held, along its three principal axes, and aren't lines of a spectrum. Its quartiles are those of the wavenumbers among which its kinetic energy along that axis is shared once all atoms move. Inside the host's bands these are rough, since they rest mostly on the perfect crystal's force constants, and are no sharp lines. A small v is a vacancy.", "notes": ["In the search this charge was stable over less than 0.15 eV of Fermi levels in HSE06, so it may not occur in equilibrium."], "structure_in_r²SCAN": {"shape": "One As lies 0.33 Å from a 4-fold site of B, with 1 H at 1.57 Å and 4 As at 2.36 to 2.55 Å. One H lies between the sites, with 1 As at 1.57 Å. Those two atoms are 1.57 Å apart.", "point_group": "C3v", "atoms_Å": {"H#1": "0.000 0.000 0.000", "As#2": "0.909 0.909 0.909"}, "largest_force_left_eV/Å": 0.005}, "electrons_in_r²SCAN": {"net_spin_μB": 1, "moments_in_the_atoms'_spheres_μB": {"As#2": 0.09}, "least_gap_within_one_spin_at_the_k_point_eV": 0.54, "energies_of_other_net_spins_above_it_unrelaxed_with_64_sites_and_one_k_point_eV": {"3 μB": 1.88}}, "top_of_the_host's_phonon_bands_in_r²SCAN": "732 cm⁻¹, from the force constants of a perfect cell of 216 sites. Those lack the long-range field of the longest longitudinal optical waves, which may lie higher, or in a gap. Without that field a gap among the optical bands can also close, and a mode in it then isn't listed.", "local_modes": [{"r²SCAN_wavenumber_cm⁻¹": 1863, "degeneracy": 1, "lies": "155% above the host's phonon bands", "motion": "It mainly stretches As#2–H#1.", "shares_of_its_kinetic_energy": {"H#1": 0.99}, "moves_for_a_longest_of_1": {"H#1": "-0.58 -0.58 -0.58"}, "changes_of_bonds_with_those_moves": {"H#1–As#2": 1.01}, "direction_of_H#1's_move": "0° from a ⟨111⟩ direction", "isotopes_in_r²SCAN": [{"change": "D in place of H at H#1", "wavenumber_cm⁻¹": 1323, "shift_cm⁻¹": -540.2, "ratio_of_H's_to_D's": 1.408}], "anharmonic_in_r²SCAN": {"fundamental_cm⁻¹": 1792, "change_from_the_harmonic_%": -3.8, "first_overtone_cm⁻¹": 3518, "fundamental_with_D_cm⁻¹": 1287, "ratio_of_H's_to_D's": 1.393, "change_in_As#2–H#1_in_Å_and_energy_in_eV": ["-0.343 1.397", "-0.172 0.252", "0.000 0.000", "0.172 0.144", "0.343 0.454", "0.515 0.831"], "notes": ["Of the terms that are left out, the neighbours' giving way to its mean pull would by itself lower it by roughly 1%."]}, "by_method_with_64_sites_and_one_k_point_cm⁻¹": {"r²SCAN": 1835, "HSE06": 1843, "PBEsol": 1683, "RPBE": 1715}, "methods'_range_as_%_of_their_mean": 9.1}, {"r²SCAN_wavenumber_cm⁻¹": 1011, "degeneracy": 2, "split_in_this_cell_into_cm⁻¹": [1011, 1011], "lies": "38% above the host's phonon bands", "motion": "H#1 moves across its bond to As#2: a bend, or wag.", "shares_of_its_kinetic_energy": {"H#1": 0.99}, "isotopes_in_r²SCAN": [{"change": "D in place of H at H#1", "no_value": "It then mixes with other modes, or no longer counts as local."}], "by_method_with_64_sites_and_one_k_point_cm⁻¹": {"r²SCAN": 994, "HSE06": 1012, "PBEsol": 937, "RPBE": 956}, "methods'_range_as_%_of_their_mean": 7.7}], "light_atoms_in_r²SCAN": [{"atom": "H#1", "neighbours_Å": {"As#2": 1.574}, "principal_axes": [{"axis": "-0.58 -0.58 -0.58", "force_constant_eV/Å²": 12.8, "own_wavenumber_cm⁻¹": 1856, "quartiles_cm⁻¹": [1860, 1860, 1860]}, {"axis": "0.20 -0.79 0.59", "force_constant_eV/Å²": 3.76, "own_wavenumber_cm⁻¹": 1008, "quartiles_cm⁻¹": [1010, 1010, 1010]}, {"axis": "-0.79 0.22 0.57", "force_constant_eV/Å²": 3.76, "own_wavenumber_cm⁻¹": 1007, "quartiles_cm⁻¹": [1010, 1010, 1010]}], "harmonic_zero_point_energy_saved_by_D_meV": 70}], "bonds_by_method_with_64_sites_and_one_k_point_Å": {"H#1–As#2": {"r²SCAN": 1.581, "HSE06": 1.588, "PBEsol": 1.626, "RPBE": 1.616}}, "host_crystal": {"primitive_cell_Å": ["2.3922 -2.3922 0.0000", "-2.3922 0.0000 -2.3922", "2.3922 2.3922 0.0000"], "supercell_matrices": {"64 sites": [[-2, 0, 2], [-2, 0, -2], [-2, -4, -2]]}}, "run_times": ["r²SCAN relaxation, force constants and local modes, in VASP, in the small cell, on a 2×2×2 k-mesh (65 atoms): 1,560 s on 32 vCPUs (AMD EPYC).", "r²SCAN relaxation and displacements, in VASP, in the small cell (65 atoms): 628 s on 16 vCPUs (AMD EPYC).", "HSE06 relaxation and displacements, in VASP, in the small cell (65 atoms): 558 s on 32 vCPUs (AMD EPYC).", "PBEsol relaxation and displacements, in VASP, in the small cell (65 atoms): 132 s on 16 vCPUs (AMD EPYC).", "RPBE relaxation and displacements, in VASP, in the small cell (65 atoms): 143 s on 16 vCPUs (AMD EPYC).", "r²SCAN single point at another spin, in VASP, in the small cell (65 atoms): 106 s on 16 vCPUs (AMD EPYC)."]}